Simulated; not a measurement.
{"material": "I-42d CaGeN₂(110) on R-3m KYS₂(0001)", "family": "junctions of semiconductors and insulators", "design": {"substrate": "KYS2", "film": "CaGeN2", "fit": 1}, "method": "One abrupt interface between two stoichiometric slabs in vacuum, at 0 K, with the film strained to the substrate. Indices are on the axes of each space group's standard setting. Each crystal was relaxed beforehand in r²SCAN+rVV10 in VASP. The learned potential PET-MAD ranked its faces and endings, and with D3 chose the arrangement, and but for magnetic metals and some other magnets set the film's thinning and inner displacements and each slab's far face, which DFT holds as they are. r²SCAN+rVV10 in our DFT code (PAW, 480 eV, dipole correction) relaxed up to 6 Å on each side of the interface, and the same atoms of each slab alone, for up to three pairs of endings. The values are those of the pair with the highest work of separation less the cost of its two cuts, which is the potential's less what the bare slabs gain in DFT. Band edges are those of the unstrained bulk crystals in HSE06, plus any spin–orbit shift from r²SCAN in VASP, lined up by the atoms' potentials in each slab's middle, and followed to the interface along any field there.", "check_against_measurements": {"summary": "The valence offsets were compared with published measurements on 103 pairs, whatever face was measured, and the conduction offsets on 40, many of them derived from measured gaps. They were 0.91 and 0.93 eV off (root mean square). Half of the valence offsets were within 0.38 eV, but 19 missed by over 1 eV, and the worst by 3.9 eV. Sorted afterwards, those with a face that is said to be made neutral by a partly filled plane, or with a warning of a field, did no better than predicting no change, and those with a gap of over 6 eV were about 1.2 eV off. The work and the dipole are unchecked. About a fifth of the library was added after this comparison: most of its magnets, ordered alloys and semimetals, every crystal of over 24 atoms, and those with Pr, Nd or a noble gas.", "properties": {"valence offset": {"bar": "missed, with a mean error in a change of 0.92 eV, against a bar of 0.35 and 1.76 for predicting no change", "least_change_taken_as_resolved": "0.95 eV"}, "conduction offset": {"bar": "missed, with a mean error in a change of 0.70 eV, against a bar of 0.35 and 1.42 for predicting no change", "least_change_taken_as_resolved": "0.95 eV"}}}, "known_limit": "Our DFT code often warns that a k-mesh, which is shifted off Γ, lacks the crystal's symmetry. For 107 bulk crystals with that warning, the HSE06 gaps were within 0.1 eV of VASP's. Its effect on the slabs is untested.", "warnings": ["Nothing tests how far the two crystals would react in time, or whether this interface could be grown. Other faces, endings or oxygen contents can give very different values."], "caution": "Some of these results are doubtful; see the notes after them.", "substrate": {"formula": "KYS2", "space_group": "R-3m", "lattice_lengths_A": [4.027, 4.027, 21.817], "face": "(0001)", "cells_in_the_ending": 2, "outer_planes_before_relaxing": "K, S₂ at 2.2 Å", "on_the_relaxed_bare_face": "each element's outermost atom lies at a depth of 0.0 Å for K, 1.8 Å for S and 3.3 Å for Y", "hse06_gap_eV": 3.25, "r2scan_rvv10_gap_without_spin_orbit_coupling_eV": 2.68, "spin_orbit_coupling_included": true, "bare_ionisation_energy_eV": 2.45, "bare_electron_affinity_eV": -0.8}, "film": {"formula": "CaGeN2", "space_group": "I-42d", "lattice_lengths_A": [5.435, 5.435, 7.067], "face": "(110)", "cells_in_the_ending": 1, "outer_planes_before_relaxing": "N, CaGe at 0.3 Å, N at 0.6 Å, N at 1.9 Å", "on_the_relaxed_bare_face": "each element's outermost atom lies at a depth of 0.0 Å for N, 0.1 Å for Ca and 0.6 Å for Ge", "note": "The lattice lengths are the unstrained crystal's, and the bare levels the strained film's.", "hse06_gap_eV": 4.01, "r2scan_rvv10_gap_without_spin_orbit_coupling_eV": 3.28, "spin_orbit_coupling_included": true, "bare_ionisation_energy_eV": 5.12, "bare_electron_affinity_eV": 1.11}, "fit": "2 cells of CaGeN₂(110) on 4 of KYS₂(0001), with [001] along [1-100], in 56.2 Å² and 128 atoms; the film is strained by +4.8% and −1.3% in the plane and −2.7% along its normal", "values": {"valence_offset_eV": 0.37, "conduction_offset_eV": 1.13, "work_of_separation_J_per_m2": 0.63, "shortest_distance_across_A": 2.51, "interface_dipole_eV": 3.04, "alignment": "staggered (type II), with the lower conduction edge in KYS₂ and the higher valence edge in CaGeN₂"}, "standard_errors": {}, "definitions": {"valence_offset_eV": "The film's valence edge less the substrate's.", "conduction_offset_eV": "The film's conduction edge less the substrate's.", "work_of_separation_J_per_m2": "The energy to part the interface into two relaxed slabs, with the film still strained.", "shortest_distance_across_A": "The shortest distance between an atom of the substrate and one of the film.", "interface_dipole_eV": "How far joining raises the film's levels against the substrate's, from where a common vacuum level puts them."}, "search": ["the learned potential PET-MAD, with D3's dispersion, relaxed 32 placings, and has a work of separation of 0.68 J/m² for this one", "KYS₂(0001) is made neutral by a partly filled outer plane, and ends, before relaxing and in 2 cells of its face, in K, S₂ at 2.2 Å", "CaGeN₂ ends, before relaxing and in one cell of its face, in N, CaGe at 0.3 Å, N at 0.6 Å, N at 1.9 Å"], "other_endings": [], "bonding": "shortest distance across 2.51 Å (N–K, the film's atom first); contacts within 1.17 times their covalent radii and 0.7 Å of both atoms' shortest: N–K 8.9 per nm² at 2.51–3.01 Å, Ca–S 3.6 per nm² at 2.88–3.21 Å, Ca–K 3.6 per nm² at 2.94–3.54 Å, Ge–K 3.6 per nm² at 3.18–3.28 Å", "structure": {"cell_A": [[-6.04, -3.487, 0.0], [4.027, -6.974, 0.0], [0.0, 0.0, 53.76]], "symbols": "K S S Y Y S S K K S S Y Y S S K K S S Y Y S S K K S S Y Y S S K K S S Y Y S S K K S S Y Y S S K N Ca Ge N N Ca Ge N N Ca Ge N N Ca Ge N N Ca Ge N N Ca Ge N N Ca Ge N N Ca Ge N N Ca Ge N N Ca Ge N N Ca Ge N N Ca Ge N N Ca Ge N N Ca Ge N N Ca Ge N N Ca Ge N N Ca Ge N N Ca Ge N N Ca Ge N N Ca Ge N", "substrate_atoms": 48, "positions_from_the_learned_potential_A": [[-2.04, -3.5, 6.71], [-4.02, -4.64, 8.58], [2.0, -8.14, 8.54], [0.02, -2.32, 10.02], [-0.02, -9.31, 10.07], [-2.0, -3.48, 11.54], [4.01, -6.98, 11.54], [-2.01, -1.16, 13.67], [-4.03, -4.65, 13.67], [-4.03, -2.32, 15.82], [0.0, -2.32, 15.82], [-6.04, -3.49, 17.3], [-2.01, -3.49, 17.3], [-2.01, -1.16, 18.79], [-4.03, -4.65, 18.79], [0.0, -2.32, 20.94], [-4.03, -2.32, 20.94], [-1.96, -3.5, 23.1], [4.01, -6.96, 23.05], [-4.02, -4.65, 24.53], [2.02, -8.13, 24.52], [0.03, -2.24, 26.08], [-0.07, -9.33, 25.99], [-2.03, -3.3, 27.91], [-0.03, -6.99, 6.71], [-2.01, -8.13, 8.58], [-0.01, -4.65, 8.54], [2.03, -5.81, 10.02], [-2.03, -5.82, 10.07], [0.01, -6.96, 11.54], [2.0, -3.5, 11.54], [0.0, -4.65, 13.67], [-2.01, -8.14, 13.67], [-2.01, -5.81, 15.82], [2.01, -5.81, 15.82], [-4.03, -6.97, 17.3], [0.0, -6.97, 17.3], [-0.0, -4.65, 18.79], [-2.01, -8.14, 18.79], [2.01, -5.81, 20.94], [-2.01, -5.81, 20.94], [-0.01, -6.94, 23.11], [1.98, -3.51, 23.1], [-2.05, -8.13, 24.58], [0.02, -4.66, 24.66], [2.11, -5.9, 26.13], [-2.06, -5.78, 26.04], [-0.09, -6.99, 27.92], [2.87, -6.0, 47.05], [0.46, -5.97, 46.92], [-1.97, -2.65, 46.41], [0.82, -8.27, 46.33], [-1.77, -7.54, 45.09], [2.65, -6.98, 44.88], [-0.24, -8.55, 44.81], [-4.13, -3.44, 44.57], [0.42, -7.8, 43.24], [-1.91, -2.57, 42.94], [0.25, -5.95, 42.98], [3.77, -6.62, 42.68], [-3.78, -4.01, 41.41], [-0.36, -8.63, 41.11], [2.77, -6.82, 41.11], [-2.1, -6.93, 40.82], [3.44, -6.06, 39.54], [0.15, -6.01, 39.24], [-1.76, -2.46, 39.24], [0.74, -8.37, 38.95], [-1.77, -7.5, 37.67], [2.66, -6.88, 37.37], [-0.25, -8.57, 37.37], [-4.11, -3.44, 37.08], [0.42, -7.8, 35.8], [-1.87, -2.52, 35.5], [0.25, -5.95, 35.5], [3.76, -6.63, 35.21], [-3.79, -4.0, 33.93], [-0.46, -8.67, 33.7], [2.78, -6.82, 33.65], [-2.21, -6.89, 33.35], [-2.5, -9.51, 32.13], [0.27, -6.11, 31.59], [-1.75, -2.41, 31.79], [0.7, -8.46, 31.66], [-1.65, -7.5, 30.29], [-0.04, -0.37, 28.26], [-0.51, -8.91, 30.42], [-4.3, -3.48, 29.6], [-2.16, -4.25, 47.05], [-4.58, -4.23, 46.92], [-2.98, -7.88, 46.41], [-4.21, -6.52, 46.33], [-0.77, -2.31, 45.09], [-2.38, -5.23, 44.88], [0.77, -3.32, 44.81], [0.91, -5.18, 44.57], [1.43, -2.57, 43.24], [-2.91, -7.8, 42.94], [-4.78, -4.21, 42.98], [-1.26, -4.88, 42.68], [1.25, -5.75, 41.41], [0.65, -3.4, 41.11], [-2.26, -5.08, 41.11], [-1.09, -1.7, 40.82], [-1.6, -4.31, 39.54], [-4.89, -4.27, 39.24], [-2.77, -7.69, 39.24], [1.75, -3.14, 38.95], [-0.76, -2.27, 37.67], [-2.37, -5.14, 37.37], [0.76, -3.33, 37.37], [0.92, -5.19, 37.08], [1.42, -2.57, 35.8], [-2.87, -7.75, 35.5], [-4.78, -4.21, 35.5], [-1.27, -4.89, 35.21], [1.25, -5.77, 33.91], [0.63, -3.47, 33.66], [-2.27, -5.05, 33.63], [-1.02, -1.68, 33.34], [-1.54, -4.27, 32.08], [-5.14, -4.41, 31.76], [-2.78, -7.73, 31.79], [1.73, -3.23, 31.38], [-0.71, -2.02, 30.22], [-2.42, -5.29, 30.04], [0.38, -3.49, 30.14], [-0.1, -5.01, 29.49]], "relaxed_positions_A": [[-2.04, -3.5, 6.71], [-4.02, -4.64, 8.58], [2.0, -8.14, 8.54], [0.02, -2.32, 10.02], [-0.02, -9.31, 10.07], [-2.0, -3.48, 11.54], [4.01, -6.98, 11.54], [-2.01, -1.16, 13.67], [-4.03, -4.65, 13.67], [-4.03, -2.32, 15.82], [0.0, -2.32, 15.82], [-6.04, -3.49, 17.3], [-2.01, -3.49, 17.3], [-2.01, -1.16, 18.79], [-4.03, -4.65, 18.79], [0.0, -2.32, 20.94], [-4.03, -2.32, 20.94], [-1.97, -3.5, 23.1], [4.02, -6.97, 23.04], [-4.02, -4.64, 24.53], [2.02, -8.12, 24.53], [0.03, -2.24, 26.08], [-0.06, -9.33, 25.99], [-2.03, -3.3, 27.91], [-0.03, -6.99, 6.71], [-2.01, -8.13, 8.58], [-0.01, -4.65, 8.54], [2.03, -5.81, 10.02], [-2.03, -5.82, 10.07], [0.01, -6.96, 11.54], [2.0, -3.5, 11.54], [0.0, -4.65, 13.67], [-2.01, -8.14, 13.67], [-2.01, -5.81, 15.82], [2.01, -5.81, 15.82], [-4.03, -6.97, 17.3], [0.0, -6.97, 17.3], [0.0, -4.65, 18.79], [-2.01, -8.14, 18.79], [2.01, -5.81, 20.94], [-2.01, -5.81, 20.94], [-0.0, -6.95, 23.11], [1.99, -3.51, 23.1], [-2.04, -8.13, 24.58], [0.03, -4.66, 24.65], [2.11, -5.9, 26.12], [-2.06, -5.78, 26.03], [-0.09, -7.0, 27.94], [2.87, -6.0, 47.05], [0.46, -5.97, 46.91], [-1.97, -2.64, 46.41], [0.82, -8.26, 46.32], [-1.77, -7.54, 45.08], [2.65, -6.98, 44.87], [-0.24, -8.55, 44.81], [-4.12, -3.44, 44.57], [0.43, -7.8, 43.24], [-1.9, -2.57, 42.93], [0.25, -5.95, 42.98], [3.78, -6.62, 42.67], [-3.78, -4.01, 41.4], [-0.35, -8.63, 41.11], [2.77, -6.82, 41.11], [-2.1, -6.93, 40.81], [3.44, -6.06, 39.53], [0.15, -6.01, 39.24], [-1.76, -2.46, 39.24], [0.75, -8.37, 38.95], [-1.77, -7.5, 37.66], [2.67, -6.88, 37.37], [-0.25, -8.56, 37.37], [-4.11, -3.44, 37.08], [0.42, -7.8, 35.79], [-1.86, -2.52, 35.5], [0.26, -5.95, 35.5], [3.77, -6.63, 35.21], [-3.79, -3.99, 33.92], [-0.46, -8.67, 33.7], [2.78, -6.82, 33.64], [-2.21, -6.89, 33.35], [-2.48, -9.5, 32.13], [0.25, -6.1, 31.6], [-1.76, -2.41, 31.78], [0.69, -8.45, 31.66], [-1.66, -7.49, 30.3], [-0.05, -0.39, 28.28], [-0.53, -8.92, 30.43], [-4.3, -3.49, 29.62], [-2.16, -4.25, 47.05], [-4.57, -4.23, 46.91], [-2.98, -7.88, 46.41], [-4.21, -6.52, 46.32], [-0.76, -2.31, 45.08], [-2.38, -5.23, 44.87], [0.77, -3.32, 44.81], [0.91, -5.18, 44.57], [1.43, -2.57, 43.24], [-2.91, -7.8, 42.93], [-4.78, -4.2, 42.98], [-1.25, -4.88, 42.67], [1.25, -5.75, 41.4], [0.65, -3.4, 41.11], [-2.26, -5.08, 41.11], [-1.09, -1.7, 40.81], [-1.59, -4.31, 39.53], [-4.88, -4.27, 39.24], [-2.76, -7.69, 39.24], [1.75, -3.14, 38.95], [-0.76, -2.27, 37.66], [-2.37, -5.14, 37.37], [0.76, -3.33, 37.37], [0.92, -5.19, 37.08], [1.43, -2.57, 35.79], [-2.87, -7.75, 35.5], [-4.78, -4.21, 35.5], [-1.27, -4.88, 35.21], [1.25, -5.77, 33.9], [0.63, -3.47, 33.66], [-2.27, -5.04, 33.63], [-1.02, -1.68, 33.33], [-1.54, -4.27, 32.08], [-5.14, -4.42, 31.77], [-2.78, -7.72, 31.79], [1.71, -3.24, 31.38], [-0.72, -2.02, 30.21], [-2.43, -5.29, 30.04], [0.38, -3.5, 30.13], [-0.11, -5.01, 29.47]], "largest_force_eV_per_A": 0.05}, "notes_on_the_results": {"warnings": ["KYS₂'s bare levels, and so the dipole, are those of its partly filled plane, and may be far from a real surface's. So may the line-up, where the crystals hardly bond.", "The joined cell has rearranged, moving an atom of Ca in CaGeN₂ by 2.1 Å, and another search could end elsewhere."]}, "run_times": ["structure search with the learned potential PET-MAD and D3 (128 atoms): 382 s on 16 vCPUs (AMD EPYC).", "r²SCAN+rVV10 potentials and edges of a bulk crystal in our DFT code, 2 runs (4 to 8 atoms): 5 to 8 s each on 16 vCPUs (AMD EPYC, Intel Xeon).", "HSE06 band edges of a bulk crystal in our DFT code, 2 runs (4 to 8 atoms): 9 s each on 16 vCPUs (AMD EPYC, Intel Xeon).", "r²SCAN+rVV10 relaxation of a slab in our DFT code, 3 runs (48 to 128 atoms): 44 to 121 s each on 16 vCPUs (AMD EPYC, Intel Xeon).", "r²SCAN+rVV10 single point of a slab in our DFT code, 3 runs (48 to 128 atoms): 37 to 308 s each on 16 vCPUs (AMD EPYC, Intel Xeon)."]}